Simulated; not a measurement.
{"series": "Pairs of Ag on a site of Zn with a defect on a site of Zn in wurtzite ZnO, at the charge 0", "what_changes": "the partner", "about": "These values are gathered from the members' own records, and the series may have further members that aren't given here. A pair of members is compared in the methods that have both. The methods disagree on it if two put it in opposite orders, each by more than any stated margin, and it's otherwise too close to tell if one is within that margin. Signs are counted likewise. A percentage is null where the mean size is within the margin. Agreement between methods doesn't show that they're right.", "quantities": [{"quantity": "the relaxation volume, in Å³", "methods_and_checks": ["Plane-wave PAW DFT, from supercells' stresses, with each method on its own lattice. Against measurements, and as a share of their mean size, HSE06 missed the volumes of 12 dopants in Si, Ge, GaAs and diamond by 20% on average, the pressure shifts of 16 levels in Si, Ge, GaAs and InP by 19%, and the traceless dipoles of 6 defects in Si and diamond by 26%, with every clear sign right. Most of those levels' shifts are largely the band's own. No other host was checked, and so no oxide or nitride."], "members": [{"member": "Al on a site of Zn", "HSE06": 3.9, "DD-r²SCAN": 3.8, "r²SCAN": 3.8}, {"member": "Ga on a site of Zn", "HSE06": 7.2, "DD-r²SCAN": 6.9, "r²SCAN": 7.0}, {"member": "In on a site of Zn", "HSE06": 14.9, "DD-r²SCAN": 14.4, "r²SCAN": 14.6}, {"member": "Li on a site of Zn", "HSE06": 4.0, "DD-r²SCAN": 3.9, "r²SCAN": 2.7}, {"member": "Na on a site of Zn", "HSE06": 12.2, "DD-r²SCAN": 11.7, "r²SCAN": 10.1}, {"member": "a vacancy of Zn", "HSE06": 4.5, "DD-r²SCAN": 2.8, "HSEsol": 2.8}], "agreement": {"margin": 0.7, "all methods": {"on_each_member's_sign": {"agree": 6, "disagree": 0}, "on_each_pair's_order": {"agree": 12, "disagree": 0, "too_close_to_tell": 3}}, "DD-r²SCAN against HSE06": {"on_each_member's_sign": {"agree": 6, "disagree": 0}, "on_each_pair's_order": {"agree": 12, "disagree": 0, "too_close_to_tell": 3}, "mean_difference": -0.533, "mean_absolute_difference_as_percent_of_the_mean_size": 6.9, "mean_absolute_difference_in_changes_between_members_as_percent_of_their_mean_size": 11.4}, "r²SCAN against HSE06": {"on_each_member's_sign": {"agree": 5, "disagree": 0}, "on_each_pair's_order": {"agree": 9, "disagree": 0, "too_close_to_tell": 1}, "mean_difference": -0.8, "mean_absolute_difference_as_percent_of_the_mean_size": 9.5, "mean_absolute_difference_in_changes_between_members_as_percent_of_their_mean_size": 16.9}}}]}